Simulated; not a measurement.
{"series": "Paramagnetic defects on a site of Al in wurtzite AlN, at the charge -2", "what_changes": "what is there (a small v is a vacancy)", "about": "These values are gathered from the members' own records, and the series may have further members that aren't given here. A pair of members is compared in the methods that have both. The methods disagree on it if two put it in opposite orders, each by more than any stated margin, and it's otherwise too close to tell if one is within that margin. Signs are counted likewise. A percentage is null where the mean size is within the margin. Agreement between methods doesn't show that they're right.", "quantities": [{"quantity": "the principal hyperfine coupling of ²⁷Al, for the shell and along the axis where it's largest in HSE06, in MHz", "methods_and_checks": ["These are calculated by DFT in VASP, in HSE06, a dielectric-dependent PBE0, r²SCAN and PBEsol, all at HSE06's static structure, with no spin–orbit coupling. Even in the hybrids, a small isotropic part can be off by tens of per cent or more for that reason, as each record's tests on radicals show. Each cell has one k-point. For the same spin density a coupling goes as 1/S. Against measured couplings, HSE06's median error in size was 7% for nuclei other than transition-metal guests' own, which passed our check, and 39% for those, which missed it: d³ and d⁵ ions were too small, and the d⁷ and d⁸ ions of Co, Ni and Cu too large."], "members": [{"member": "C_Al, S = 1/2", "note": "never the lowest charge", "HSE06": 48.8, "DD-PBE0": 49.3, "r²SCAN": 51.3, "PBEsol": 57.1}, {"member": "Co_Al, S = 1", "HSE06": 5.42, "DD-PBE0": 5.48, "r²SCAN": 5.63, "PBEsol": 5.97}, {"member": "Cr_Al, S = 5/2", "HSE06": 4.1, "DD-PBE0": 4.15, "r²SCAN": 4.42, "PBEsol": 4.93}, {"member": "Ir_Al, S = 1", "note": "the PAW file's error in its metal's a is large", "HSE06": -3.45, "DD-PBE0": -3.39, "r²SCAN": -3.94, "PBEsol": -2.32}, {"member": "N_Al, S = 1", "HSE06": 40.4, "DD-PBE0": 40.8, "r²SCAN": 42.1, "PBEsol": 45.1}, {"member": "Ni_Al, S = 1/2", "note": "the PAW file's error in its metal's a is large", "HSE06": 4.75, "DD-PBE0": 4.87, "r²SCAN": 6.35, "PBEsol": 7.83}, {"member": "Os_Al, S = 3/2", "note": "the PAW file's error in its metal's a is large", "HSE06": 6.09, "DD-PBE0": 6.2, "r²SCAN": 6.73, "PBEsol": 7.41}, {"member": "Pd_Al, S = 1/2", "HSE06": 12.2, "DD-PBE0": 12.4, "r²SCAN": 14.1, "PBEsol": 15.4}, {"member": "Pt_Al, S = 1/2", "note": "the PAW file's error in its metal's a is large", "HSE06": 21.7, "DD-PBE0": 22.1, "r²SCAN": 23.1, "PBEsol": 26.8}, {"member": "Ru_Al, S = 3/2", "HSE06": 4.27, "DD-PBE0": 4.34, "r²SCAN": 4.31, "PBEsol": 5.03}, {"member": "Tc_Al, S = 2", "HSE06": 5.72, "DD-PBE0": 5.83, "r²SCAN": 5.96, "PBEsol": 6.82}, {"member": "v_Al, S = 1/2", "HSE06": -30.8, "DD-PBE0": -30.5, "r²SCAN": -30.1, "PBEsol": -22.7}], "agreement": {"margin": 1.0, "all methods": {"on_each_member's_sign": {"agree": 12, "disagree": 0}, "on_each_pair's_order": {"agree": 56, "disagree": 0, "too_close_to_tell": 10}}, "DD-PBE0 against HSE06": {"on_each_member's_sign": {"agree": 12, "disagree": 0}, "on_each_pair's_order": {"agree": 58, "disagree": 0, "too_close_to_tell": 8}, "mean_difference": 0.198, "mean_absolute_difference_as_percent_of_the_mean_size": 1.3, "mean_absolute_difference_in_changes_between_members_as_percent_of_their_mean_size": 0.8}, "r²SCAN against HSE06": {"on_each_member's_sign": {"agree": 12, "disagree": 0}, "on_each_pair's_order": {"agree": 57, "disagree": 0, "too_close_to_tell": 9}, "mean_difference": 0.897, "mean_absolute_difference_as_percent_of_the_mean_size": 6.3, "mean_absolute_difference_in_changes_between_members_as_percent_of_their_mean_size": 4.9}, "PBEsol against HSE06": {"on_each_member's_sign": {"agree": 12, "disagree": 0}, "on_each_pair's_order": {"agree": 56, "disagree": 0, "too_close_to_tell": 10}, "mean_difference": 3.18, "mean_absolute_difference_as_percent_of_the_mean_size": 20.3, "mean_absolute_difference_in_changes_between_members_as_percent_of_their_mean_size": 14.4}}}, {"quantity": "the principal hyperfine coupling of ¹⁴N, for the shell and along the axis where it's largest in HSE06, in MHz", "methods_and_checks": ["These are calculated by DFT in VASP, in HSE06, a dielectric-dependent PBE0, r²SCAN and PBEsol, all at HSE06's static structure, with no spin–orbit coupling. Even in the hybrids, a small isotropic part can be off by tens of per cent or more for that reason, as each record's tests on radicals show. Each cell has one k-point. For the same spin density a coupling goes as 1/S. Against measured couplings, HSE06's median error in size was 7% for nuclei other than transition-metal guests' own, which passed our check, and 39% for those, which missed it: d³ and d⁵ ions were too small, and the d⁷ and d⁸ ions of Co, Ni and Cu too large."], "members": [{"member": "C_Al, S = 1/2", "note": "never the lowest charge", "HSE06": 17.5, "DD-PBE0": 17.4, "r²SCAN": 19.1, "PBEsol": 17.8}, {"member": "Co_Al, S = 1", "HSE06": 3.54, "DD-PBE0": 3.56, "r²SCAN": 4.2, "PBEsol": 4.82}, {"member": "Cr_Al, S = 5/2", "HSE06": 2.37, "DD-PBE0": 2.38, "r²SCAN": 2.54, "PBEsol": 2.59}, {"member": "Ir_Al, S = 1", "note": "the PAW file's error in its metal's a is large", "HSE06": 11.6, "DD-PBE0": 11.5, "r²SCAN": 13.9, "PBEsol": 11.6}, {"member": "N_Al, S = 1", "HSE06": 45.8, "DD-PBE0": 45.2, "PBEsol": 37.5}, {"member": "Ni_Al, S = 1/2", "note": "the PAW file's error in its metal's a is large", "HSE06": 7.04, "DD-PBE0": 7.2, "r²SCAN": 9.98, "PBEsol": 12.4}, {"member": "Os_Al, S = 3/2", "note": "the PAW file's error in its metal's a is large", "HSE06": 5.77, "DD-PBE0": 5.77, "r²SCAN": 8.36, "PBEsol": 6.15}, {"member": "Pd_Al, S = 1/2", "HSE06": 24.5, "DD-PBE0": 24.5, "r²SCAN": 29.8, "PBEsol": 25.2}, {"member": "Pt_Al, S = 1/2", "note": "the PAW file's error in its metal's a is large", "HSE06": 22.9, "DD-PBE0": 22.8, "r²SCAN": 27.3, "PBEsol": 20.9}, {"member": "Ru_Al, S = 3/2", "HSE06": 4.52, "DD-PBE0": 4.53, "r²SCAN": 6.47, "PBEsol": 5.06}, {"member": "Tc_Al, S = 2", "HSE06": 4.05, "DD-PBE0": 4.06, "r²SCAN": 5.89, "PBEsol": 4.45}, {"member": "v_Al, S = 1/2", "HSE06": 104.0, "DD-PBE0": 103.0, "r²SCAN": 120.0, "PBEsol": 74.3}]}]}